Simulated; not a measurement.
{"material": "P4₂/mnm MgF₂(101) on C2/m Ca₃V₂O₈(100)", "family": "junctions of semiconductors and insulators", "design": {"substrate": "Ca3V2O8", "film": "MgF2", "fit": 1}, "method": "One abrupt interface between two stoichiometric slabs in vacuum, at 0 K, with the film strained to the substrate. Indices are on the axes of each space group's standard setting. Each crystal was relaxed beforehand in r²SCAN+rVV10 in VASP. The learned potential PET-MAD ranked its faces and endings, and with D3 chose the arrangement, and but for magnetic metals and some other magnets set the film's thinning and inner displacements and each slab's far face, which DFT holds as they are. r²SCAN+rVV10 in our DFT code (PAW, 480 eV, dipole correction) relaxed up to 6 Å on each side of the interface, and the same atoms of each slab alone, for up to three pairs of endings. The values are those of the pair with the highest work of separation less the cost of its two cuts, which is the potential's less what the bare slabs gain in DFT. Band edges are those of the unstrained bulk crystals in HSE06, plus any spin–orbit shift from r²SCAN in VASP, lined up by the atoms' potentials in each slab's middle, and followed to the interface along any field there.", "check_against_measurements": {"summary": "The valence offsets were compared with published measurements on 103 pairs, whatever face was measured, and the conduction offsets on 40, many of them derived from measured gaps. They were 0.91 and 0.93 eV off (root mean square). Half of the valence offsets were within 0.38 eV, but 19 missed by over 1 eV, and the worst by 3.9 eV. Sorted afterwards, those with a face that is said to be made neutral by a partly filled plane, or with a warning of a field, did no better than predicting no change, and those with a gap of over 6 eV were about 1.2 eV off. The work and the dipole are unchecked. About a fifth of the library was added after this comparison: most of its magnets, ordered alloys and semimetals, every crystal of over 24 atoms, and those with Pr, Nd or a noble gas.", "properties": {"valence offset": {"bar": "missed, with a mean error in a change of 0.92 eV, against a bar of 0.35 and 1.76 for predicting no change", "least_change_taken_as_resolved": "0.95 eV"}, "conduction offset": {"bar": "missed, with a mean error in a change of 0.70 eV, against a bar of 0.35 and 1.42 for predicting no change", "least_change_taken_as_resolved": "0.95 eV"}}}, "known_limit": "Our DFT code often warns that a k-mesh, which is shifted off Γ, lacks the crystal's symmetry. For 107 bulk crystals with that warning, the HSE06 gaps were within 0.1 eV of VASP's. Its effect on the slabs is untested.", "warnings": ["Nothing tests how far the two crystals would react in time, or whether this interface could be grown. Other faces, endings or oxygen contents can give very different values."], "caution": "Some of these results are doubtful; see the notes after them.", "substrate": {"formula": "Ca3V2O8", "space_group": "C2/m", "lattice_lengths_A": [9.512, 5.483, 7.035], "face": "(100)", "cells_in_the_ending": 1, "outer_planes_before_relaxing": "O, CaO at 0.4 Å, V at 1.2 Å, CaO₂ at 1.9 Å (the cut goes through a plane of O₂, and leaves it partly filled, with O)", "on_the_relaxed_bare_face": "each element's outermost atom lies at a depth of 0.0 Å for O, 0.7 Å for Ca and 1.2 Å for V", "hse06_gap_eV": 5.0, "r2scan_rvv10_gap_without_spin_orbit_coupling_eV": 3.83, "spin_orbit_coupling_included": false, "bare_ionisation_energy_eV": 7.63, "bare_electron_affinity_eV": 2.63}, "film": {"formula": "MgF2", "space_group": "P4_2/mnm", "lattice_lengths_A": [4.586, 4.586, 3.027], "face": "(101)", "cells_in_the_ending": 1, "outer_planes_before_relaxing": "F₂, Mg₂ at 0.8 Å, F₂ at 1.5 Å, F₂ at 2.5 Å", "on_the_relaxed_bare_face": "each element's outermost atom lies at a depth of 0.0 Å for F and 0.8 Å for Mg", "note": "The lattice lengths are the unstrained crystal's, and the bare levels the strained film's.", "hse06_gap_eV": 9.63, "r2scan_rvv10_gap_without_spin_orbit_coupling_eV": 8.14, "spin_orbit_coupling_included": false, "bare_ionisation_energy_eV": 10.58, "bare_electron_affinity_eV": 0.94}, "fit": "3 cells of MgF₂(101) on 2 of Ca₃V₂O₈(100), with [10-1] along [010], in 77.2 Å² and 274 atoms; the film is strained by +2.3% and −0.2% in the plane and −0.7% along its normal", "values": {"valence_offset_eV": -3.11, "conduction_offset_eV": 1.52, "work_of_separation_J_per_m2": 0.8, "shortest_distance_across_A": 1.93, "interface_dipole_eV": -0.16, "alignment": "straddling (type I), with the lower conduction edge in Ca₃V₂O₈ and the higher valence edge in Ca₃V₂O₈"}, "standard_errors": {}, "definitions": {"valence_offset_eV": "The film's valence edge less the substrate's.", "conduction_offset_eV": "The film's conduction edge less the substrate's.", "work_of_separation_J_per_m2": "The energy to part the interface into two relaxed slabs, with the film still strained.", "shortest_distance_across_A": "The shortest distance between an atom of the substrate and one of the film.", "interface_dipole_eV": "How far joining raises the film's levels against the substrate's, from where a common vacuum level puts them."}, "search": ["the learned potential PET-MAD, with D3's dispersion, relaxed 32 placings, and has a work of separation of 0.83 J/m² for this one", "Ca₃V₂O₈ ends, before relaxing and in one cell of its face, in O, CaO at 0.4 Å, V at 1.2 Å, CaO₂ at 1.9 Å (the cut goes through a plane of O₂, and leaves it partly filled, with O)", "MgF₂ ends, before relaxing and in one cell of its face, in F₂, Mg₂ at 0.8 Å, F₂ at 1.5 Å, F₂ at 2.5 Å"], "other_endings": [], "bonding": "shortest distance across 1.93 Å (Mg–O, the film's atom first); contacts within 1.17 times their covalent radii and 0.7 Å of both atoms' shortest: Mg–O 3.9 per nm² at 1.93–2.06 Å, F–Ca 6.5 per nm² at 2.13–2.44 Å", "structure": {"cell_A": [[5.483, 0.0, 0.0], [0.0, 14.071, 0.0], [0.0, 0.0, 56.0]], "symbols": "O Ca O V O O Ca O O V O Ca O O Ca O V O O Ca O O V O Ca O O Ca O V O O Ca O O V O Ca O O Ca O V O O Ca O O V O Ca O O Ca O V O O Ca O O V O Ca O O Ca O V O O Ca O O V O Ca O O Ca O V O O Ca O O V O Ca O O Ca O V O O Ca O O V O Ca O O Ca O V O O Ca O O V O Ca O O Ca O V O O Ca O O V O Ca O F F Mg Mg F F F F Mg Mg F F F F Mg Mg F F F F Mg Mg F F F F Mg Mg F F F F Mg Mg F F F F Mg Mg F F F F Mg Mg F F F F Mg Mg F F F F Mg Mg F F F F Mg Mg F F F F Mg Mg F F F F Mg Mg F F F F Mg Mg F F F F Mg Mg F F F F Mg Mg F F F F Mg Mg F F F F Mg Mg F F F F Mg Mg F F F F Mg Mg F F F F Mg Mg F F F F Mg Mg F F F F Mg Mg F F F F Mg Mg F F", "substrate_atoms": 130, "positions_from_the_learned_potential_A": [[2.1, 4.15, 7.23], [0.08, 4.88, 7.95], [2.01, 1.53, 7.98], [2.57, 3.04, 8.4], [4.17, 6.47, 9.02], [1.27, 6.13, 9.44], [0.23, 1.31, 9.48], [1.57, 3.38, 9.8], [4.31, 3.15, 8.78], [2.83, 6.45, 10.09], [2.69, 0.86, 10.96], [0.07, 4.71, 11.13], [3.13, 5.22, 11.25], [5.31, 2.42, 11.56], [2.81, 2.93, 11.89], [0.07, 6.73, 12.07], [5.48, 1.21, 12.77], [1.4, 4.29, 13.44], [4.08, 4.29, 13.44], [2.74, 6.35, 13.59], [4.08, 1.37, 13.74], [1.4, 1.37, 13.74], [0.0, 4.45, 14.41], [0.0, 5.96, 15.15], [2.74, 2.64, 15.25], [5.48, 3.22, 15.6], [2.74, 0.33, 15.83], [0.0, 0.9, 16.18], [2.74, 4.61, 16.28], [2.74, 6.13, 17.03], [4.14, 2.17, 17.7], [1.34, 2.17, 17.7], [0.0, 4.23, 17.85], [1.34, 6.29, 18.0], [4.14, 6.29, 18.0], [2.74, 2.33, 18.67], [2.74, 3.85, 19.41], [5.48, 0.52, 19.51], [2.74, 1.1, 19.86], [0.0, 5.25, 20.09], [2.74, 5.82, 20.44], [0.0, 2.5, 20.54], [5.48, 4.02, 21.29], [1.4, 0.06, 21.96], [4.08, 0.06, 21.96], [2.74, 2.12, 22.11], [4.08, 4.17, 22.26], [1.4, 4.17, 22.26], [5.48, 0.17, 22.9], [5.35, 1.61, 23.76], [2.56, 5.53, 23.93], [0.12, 6.05, 24.2], [2.93, 3.19, 24.29], [5.16, 3.74, 24.77], [2.4, 0.55, 24.62], [2.61, 2.01, 25.47], [3.82, 4.99, 26.27], [1.29, 5.59, 26.82], [5.38, 0.25, 25.86], [1.1, 2.52, 26.08], [3.98, 1.94, 26.49], [2.72, 5.19, 27.6], [3.34, 6.58, 28.47], [0.35, 2.53, 28.15], [2.34, 3.8, 28.6], [2.1, 11.19, 7.23], [0.08, 11.92, 7.95], [2.01, 8.56, 7.98], [2.57, 10.07, 8.4], [4.17, 13.5, 9.02], [1.27, 13.17, 9.44], [0.23, 8.34, 9.48], [1.57, 10.42, 9.8], [4.31, 10.19, 8.78], [2.83, 13.49, 10.09], [2.69, 7.9, 10.96], [0.07, 11.75, 11.13], [3.13, 12.25, 11.25], [5.31, 9.46, 11.56], [2.81, 9.96, 11.89], [0.07, 13.77, 12.07], [5.48, 8.25, 12.77], [1.4, 11.32, 13.44], [4.08, 11.32, 13.44], [2.74, 13.38, 13.59], [4.08, 8.4, 13.74], [1.4, 8.4, 13.74], [0.0, 11.48, 14.41], [0.0, 13.0, 15.15], [2.74, 9.68, 15.25], [5.48, 10.25, 15.6], [2.74, 7.36, 15.83], [0.0, 7.94, 16.18], [2.74, 11.65, 16.28], [2.74, 13.17, 17.03], [4.14, 9.21, 17.7], [1.34, 9.21, 17.7], [0.0, 11.27, 17.85], [1.34, 13.32, 18.0], [4.14, 13.32, 18.0], [2.74, 9.37, 18.67], [2.74, 10.88, 19.41], [5.48, 7.56, 19.51], [2.74, 8.14, 19.86], [0.0, 12.28, 20.09], [2.74, 12.86, 20.44], [0.0, 9.53, 20.54], [5.48, 11.05, 21.29], [1.4, 7.09, 21.96], [4.08, 7.09, 21.96], [2.74, 9.15, 22.11], [4.08, 11.21, 22.26], [1.4, 11.21, 22.26], [5.48, 7.24, 22.93], [5.47, 8.8, 23.56], [2.82, 12.54, 23.74], [5.44, 12.94, 24.04], [2.54, 10.26, 24.45], [0.15, 10.64, 24.74], [3.07, 7.55, 24.89], [2.65, 9.01, 25.64], [3.64, 12.66, 26.14], [0.95, 11.94, 26.61], [5.05, 7.04, 26.48], [1.13, 8.93, 26.38], [3.98, 9.4, 26.66], [2.3, 12.85, 27.2], [1.6, 0.3, 27.44], [4.78, 11.04, 27.93], [2.98, 12.31, 28.66], [2.36, 13.26, 48.77], [5.1, 12.8, 48.77], [3.58, 11.99, 48.0], [0.84, 14.07, 48.0], [4.68, 1.05, 47.36], [1.94, 1.56, 47.36], [0.7, 13.29, 46.22], [3.44, 12.77, 46.22], [1.84, 11.84, 45.52], [4.58, 0.15, 45.53], [2.98, 1.04, 44.78], [0.24, 1.57, 44.78], [4.5, 13.28, 43.76], [1.76, 12.78, 43.76], [0.17, 11.86, 43.0], [2.91, 0.13, 43.0], [1.32, 1.06, 42.25], [4.07, 1.55, 42.25], [2.84, 13.28, 41.25], [0.1, 12.78, 41.25], [3.99, 11.86, 40.5], [1.25, 0.13, 40.5], [5.14, 1.06, 39.74], [2.4, 1.55, 39.74], [1.18, 13.28, 38.75], [3.92, 12.78, 38.74], [2.33, 11.86, 37.99], [5.07, 0.13, 37.99], [3.48, 1.06, 37.23], [0.74, 1.55, 37.23], [5.0, 13.28, 36.24], [2.25, 12.78, 36.23], [0.66, 11.86, 35.48], [3.41, 0.13, 35.48], [1.82, 1.05, 34.71], [4.53, 1.58, 34.75], [3.35, 13.3, 33.7], [0.62, 12.76, 33.7], [4.47, 11.89, 32.94], [1.79, 0.15, 32.92], [0.13, 1.04, 32.33], [2.95, 1.53, 32.12], [1.54, 13.19, 31.18], [4.35, 12.75, 31.11], [2.6, 11.67, 30.44], [5.46, 0.25, 30.6], [4.25, 1.31, 29.54], [1.32, 1.5, 29.92], [2.36, 3.88, 48.77], [5.1, 3.42, 48.77], [3.58, 2.61, 48.0], [0.84, 4.69, 48.0], [4.68, 5.74, 47.36], [1.94, 6.25, 47.36], [0.7, 3.9, 46.22], [3.44, 3.39, 46.22], [1.84, 2.46, 45.52], [4.58, 4.84, 45.53], [2.98, 5.73, 44.78], [0.24, 6.26, 44.78], [4.5, 3.9, 43.76], [1.76, 3.4, 43.76], [0.17, 2.48, 43.0], [2.91, 4.82, 43.0], [1.32, 5.75, 42.25], [4.07, 6.24, 42.25], [2.84, 3.9, 41.25], [0.1, 3.4, 41.25], [3.99, 2.48, 40.5], [1.25, 4.82, 40.5], [5.14, 5.75, 39.74], [2.4, 6.24, 39.74], [1.18, 3.9, 38.75], [3.92, 3.4, 38.74], [2.33, 2.48, 37.99], [5.07, 4.82, 37.99], [3.48, 5.75, 37.23], [0.74, 6.24, 37.23], [5.0, 3.9, 36.24], [2.25, 3.4, 36.23], [0.66, 2.48, 35.48], [3.41, 4.82, 35.48], [1.83, 5.77, 34.71], [4.54, 6.25, 34.74], [3.32, 3.91, 33.74], [0.58, 3.4, 33.74], [4.44, 2.5, 32.97], [1.74, 4.8, 32.98], [0.12, 5.69, 32.29], [2.86, 6.2, 32.08], [1.7, 3.9, 31.25], [4.42, 3.47, 31.25], [2.89, 2.65, 30.21], [0.18, 4.87, 30.49], [4.93, 4.32, 28.89], [0.95, 6.48, 29.85], [2.36, 8.57, 48.77], [5.1, 8.11, 48.77], [3.58, 7.3, 48.0], [0.84, 9.38, 48.0], [4.68, 10.43, 47.36], [1.94, 10.94, 47.36], [0.7, 8.6, 46.22], [3.44, 8.08, 46.22], [1.84, 7.15, 45.52], [4.58, 9.53, 45.53], [2.98, 10.42, 44.78], [0.24, 10.95, 44.78], [4.5, 8.59, 43.76], [1.76, 8.09, 43.76], [0.17, 7.17, 43.0], [2.91, 9.51, 43.0], [1.32, 10.44, 42.25], [4.07, 10.93, 42.25], [2.84, 8.59, 41.25], [0.1, 8.09, 41.25], [3.99, 7.17, 40.5], [1.25, 9.51, 40.5], [5.14, 10.44, 39.74], [2.4, 10.93, 39.74], [1.18, 8.59, 38.75], [3.92, 8.09, 38.74], [2.33, 7.17, 37.99], [5.07, 9.51, 37.99], [3.48, 10.44, 37.23], [0.74, 10.93, 37.23], [5.0, 8.59, 36.24], [2.25, 8.09, 36.23], [0.66, 7.17, 35.48], [3.41, 9.51, 35.48], [1.8, 10.4, 34.74], [4.54, 10.95, 34.72], [3.33, 8.57, 33.7], [0.57, 8.05, 33.68], [4.42, 7.09, 32.95], [1.74, 9.48, 33.0], [0.12, 10.4, 32.3], [2.85, 10.93, 32.25], [1.69, 8.65, 31.18], [4.38, 7.9, 31.12], [2.68, 7.14, 30.26], [5.45, 9.42, 30.65], [3.87, 10.15, 29.84], [0.95, 10.74, 29.64]], "relaxed_positions_A": [[2.1, 4.15, 7.23], [0.08, 4.88, 7.95], [2.01, 1.53, 7.98], [2.57, 3.04, 8.4], [4.17, 6.47, 9.02], [1.27, 6.13, 9.44], [0.23, 1.31, 9.48], [1.57, 3.38, 9.8], [4.31, 3.15, 8.78], [2.83, 6.45, 10.09], [2.69, 0.86, 10.96], [0.07, 4.71, 11.13], [3.13, 5.22, 11.25], [5.31, 2.42, 11.56], [2.81, 2.93, 11.89], [0.07, 6.73, 12.07], [5.48, 1.21, 12.77], [1.4, 4.29, 13.44], [4.08, 4.29, 13.44], [2.74, 6.35, 13.59], [4.08, 1.37, 13.74], [1.4, 1.37, 13.74], [0.0, 4.45, 14.41], [0.0, 5.96, 15.15], [2.74, 2.64, 15.25], [5.48, 3.22, 15.6], [2.74, 0.33, 15.83], [0.0, 0.9, 16.18], [2.74, 4.61, 16.28], [2.74, 6.13, 17.03], [4.14, 2.17, 17.7], [1.34, 2.17, 17.7], [0.0, 4.23, 17.85], [1.34, 6.29, 18.0], [4.14, 6.29, 18.0], [2.74, 2.33, 18.67], [2.74, 3.85, 19.41], [5.48, 0.52, 19.51], [2.74, 1.1, 19.86], [0.0, 5.25, 20.09], [2.74, 5.82, 20.44], [0.0, 2.5, 20.54], [5.48, 4.02, 21.29], [1.4, 0.06, 21.96], [4.08, 0.06, 21.96], [2.74, 2.12, 22.11], [4.08, 4.17, 22.26], [1.4, 4.17, 22.26], [5.48, 0.17, 22.9], [5.35, 1.61, 23.75], [2.56, 5.53, 23.92], [0.14, 6.06, 24.2], [2.93, 3.21, 24.3], [5.16, 3.75, 24.76], [2.41, 0.56, 24.6], [2.61, 2.01, 25.47], [3.84, 5.0, 26.27], [1.32, 5.59, 26.81], [5.37, 0.24, 25.85], [1.09, 2.52, 26.07], [3.98, 1.94, 26.49], [2.73, 5.18, 27.6], [3.34, 6.56, 28.49], [0.35, 2.52, 28.14], [2.35, 3.78, 28.58], [2.1, 11.19, 7.23], [0.08, 11.92, 7.95], [2.01, 8.56, 7.98], [2.57, 10.07, 8.4], [4.17, 13.5, 9.02], [1.27, 13.17, 9.44], [0.23, 8.34, 9.48], [1.57, 10.42, 9.8], [4.31, 10.19, 8.78], [2.83, 13.49, 10.09], [2.69, 7.9, 10.96], [0.07, 11.75, 11.13], [3.13, 12.25, 11.25], [5.31, 9.46, 11.56], [2.81, 9.96, 11.89], [0.07, 13.77, 12.07], [5.48, 8.25, 12.77], [1.4, 11.32, 13.44], [4.08, 11.32, 13.44], [2.74, 13.38, 13.59], [4.08, 8.4, 13.74], [1.4, 8.4, 13.74], [0.0, 11.48, 14.41], [0.0, 13.0, 15.15], [2.74, 9.68, 15.25], [5.48, 10.25, 15.6], [2.74, 7.36, 15.83], [0.0, 7.94, 16.18], [2.74, 11.65, 16.28], [2.74, 13.17, 17.03], [4.14, 9.21, 17.7], [1.34, 9.21, 17.7], [0.0, 11.27, 17.85], [1.34, 13.32, 18.0], [4.14, 13.32, 18.0], [2.74, 9.37, 18.67], [2.74, 10.88, 19.41], [5.48, 7.56, 19.51], [2.74, 8.14, 19.86], [0.0, 12.28, 20.09], [2.74, 12.86, 20.44], [0.0, 9.53, 20.54], [5.48, 11.05, 21.29], [1.4, 7.09, 21.96], [4.08, 7.09, 21.96], [2.74, 9.15, 22.11], [4.08, 11.21, 22.26], [1.4, 11.21, 22.26], [5.48, 7.25, 22.93], [5.48, 8.8, 23.55], [2.84, 12.54, 23.73], [5.43, 12.94, 24.05], [2.54, 10.28, 24.46], [0.16, 10.65, 24.73], [3.08, 7.56, 24.86], [2.67, 9.02, 25.63], [3.63, 12.67, 26.15], [0.94, 11.93, 26.62], [5.07, 7.04, 26.45], [1.16, 8.92, 26.38], [4.01, 9.4, 26.65], [2.28, 12.85, 27.21], [1.58, 0.3, 27.43], [4.77, 11.05, 27.94], [2.97, 12.31, 28.67], [2.36, 13.26, 48.78], [5.1, 12.8, 48.78], [3.58, 11.99, 48.01], [0.84, 14.07, 48.01], [4.68, 1.05, 47.37], [1.94, 1.56, 47.37], [0.7, 13.29, 46.23], [3.44, 12.77, 46.23], [1.84, 11.84, 45.54], [4.58, 0.15, 45.54], [2.98, 1.04, 44.79], [0.24, 1.57, 44.79], [4.51, 13.28, 43.77], [1.76, 12.78, 43.77], [0.17, 11.86, 43.02], [2.92, 0.13, 43.02], [1.33, 1.06, 42.26], [4.07, 1.55, 42.26], [2.84, 13.28, 41.27], [0.1, 12.78, 41.26], [3.99, 11.86, 40.51], [1.25, 0.13, 40.51], [5.15, 1.06, 39.75], [2.41, 1.55, 39.75], [1.18, 13.28, 38.76], [3.92, 12.78, 38.75], [2.33, 11.86, 38.0], [5.07, 0.13, 38.0], [3.48, 1.06, 37.24], [0.74, 1.55, 37.25], [5.0, 13.28, 36.25], [2.26, 12.78, 36.25], [0.67, 11.86, 35.49], [3.41, 0.13, 35.49], [1.82, 1.05, 34.72], [4.53, 1.58, 34.75], [3.35, 13.3, 33.71], [0.62, 12.76, 33.71], [4.47, 11.89, 32.95], [1.78, 0.15, 32.93], [0.13, 1.04, 32.33], [2.95, 1.53, 32.12], [1.53, 13.19, 31.18], [4.34, 12.75, 31.12], [2.59, 11.66, 30.45], [5.45, 0.25, 30.59], [4.24, 1.31, 29.54], [1.31, 1.5, 29.92], [2.36, 3.88, 48.78], [5.1, 3.42, 48.78], [3.58, 2.61, 48.01], [0.84, 4.69, 48.01], [4.68, 5.74, 47.37], [1.94, 6.25, 47.37], [0.7, 3.91, 46.23], [3.44, 3.39, 46.23], [1.84, 2.46, 45.54], [4.58, 4.84, 45.54], [2.98, 5.73, 44.79], [0.24, 6.26, 44.79], [4.51, 3.9, 43.77], [1.76, 3.4, 43.77], [0.17, 2.48, 43.02], [2.92, 4.82, 43.02], [1.33, 5.75, 42.26], [4.07, 6.24, 42.26], [2.84, 3.9, 41.27], [0.1, 3.4, 41.26], [3.99, 2.48, 40.51], [1.25, 4.82, 40.51], [5.15, 5.75, 39.75], [2.41, 6.24, 39.75], [1.18, 3.9, 38.76], [3.92, 3.4, 38.75], [2.33, 2.48, 38.0], [5.07, 4.82, 38.0], [3.48, 5.75, 37.24], [0.74, 6.24, 37.25], [5.0, 3.9, 36.25], [2.26, 3.4, 36.25], [0.67, 2.48, 35.49], [3.41, 4.82, 35.49], [1.83, 5.77, 34.72], [4.54, 6.26, 34.75], [3.32, 3.92, 33.75], [0.58, 3.39, 33.75], [4.45, 2.5, 32.97], [1.74, 4.8, 32.98], [0.11, 5.7, 32.3], [2.86, 6.2, 32.08], [1.68, 3.92, 31.23], [4.41, 3.48, 31.26], [2.88, 2.65, 30.22], [0.15, 4.89, 30.5], [4.94, 4.31, 28.89], [0.94, 6.5, 29.87], [2.36, 8.57, 48.78], [5.1, 8.11, 48.78], [3.58, 7.3, 48.01], [0.84, 9.38, 48.01], [4.68, 10.43, 47.37], [1.94, 10.94, 47.37], [0.7, 8.6, 46.23], [3.44, 8.08, 46.23], [1.84, 7.15, 45.54], [4.58, 9.53, 45.54], [2.98, 10.42, 44.79], [0.24, 10.95, 44.79], [4.51, 8.59, 43.77], [1.76, 8.09, 43.77], [0.17, 7.17, 43.02], [2.92, 9.51, 43.02], [1.33, 10.44, 42.26], [4.07, 10.94, 42.26], [2.84, 8.59, 41.27], [0.1, 8.09, 41.26], [3.99, 7.17, 40.51], [1.25, 9.51, 40.51], [5.15, 10.44, 39.75], [2.41, 10.94, 39.75], [1.18, 8.59, 38.76], [3.92, 8.09, 38.75], [2.33, 7.17, 38.0], [5.07, 9.51, 38.0], [3.48, 10.44, 37.24], [0.74, 10.94, 37.25], [5.0, 8.59, 36.25], [2.26, 8.09, 36.25], [0.67, 7.17, 35.49], [3.41, 9.51, 35.49], [1.8, 10.4, 34.76], [4.54, 10.96, 34.73], [3.33, 8.57, 33.72], [0.56, 8.06, 33.69], [4.42, 7.09, 32.96], [1.73, 9.48, 33.01], [0.11, 10.4, 32.3], [2.85, 10.94, 32.26], [1.69, 8.66, 31.18], [4.37, 7.91, 31.13], [2.67, 7.16, 30.27], [5.44, 9.42, 30.65], [3.86, 10.15, 29.84], [0.93, 10.75, 29.64]], "largest_force_eV_per_A": 0.021}, "notes_on_the_results": {"warnings": ["Ca₃V₂O₈'s bare levels, and so the dipole, are those of its partly filled plane, and may be far from a real surface's. So may the line-up, where the crystals hardly bond.", "The joined cell has rearranged, moving an atom of O in Ca₃V₂O₈ by 1.4 Å and an atom of F in MgF₂ by 1.9 Å, and another search could end elsewhere.", "The crystals have begun to react or mix, and the values include that. These atoms have lost at least half of their shortest bonds to their own crystal, and are bonded to the other: 1 F of MgF₂ (from Mg to Ca)."]}, "run_times": ["structure search with the learned potential PET-MAD and D3 (274 atoms): 739 s on 16 vCPUs (AMD EPYC).", "r²SCAN+rVV10 potentials and edges of a bulk crystal in our DFT code, 2 runs (6 to 13 atoms): 3 to 6 s each on 16 vCPUs (AMD EPYC).", "HSE06 band edges of a bulk crystal in our DFT code, 2 runs (6 to 13 atoms): 5 to 10 s each on 16 vCPUs (AMD EPYC, Intel Xeon).", "r²SCAN+rVV10 relaxation of a slab in our DFT code, 3 runs (130 to 274 atoms): 136 to 1,118 s each on 16 vCPUs (AMD EPYC, Intel Xeon).", "r²SCAN+rVV10 single point of a slab in our DFT code, 3 runs (130 to 274 atoms): 104 to 398 s each on 16 vCPUs (Intel Xeon)."]}